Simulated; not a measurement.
{"formula": "Se2O3F2", "space_group": "P-1", "property": "effective masses", "method": {"name": "r²SCAN+rVV10 without spin–orbit coupling or phonons, as the bare bands' conductivity masses, averaged over each edge's carriers at 300 K", "program": "The DFT code and BoltzTraP2 26.3.1"}, "notes": ["A carrier's mass is the harmonic mean over directions.", "The distance to the next band is the least at one k-point, among the states within 0.1 eV of the edge.", "Coordinates of k are in the reciprocal axes of the conventional cell.", "The remaining notes are on the crystal's structure and ground state.", "In a crystal of molecules, the gap in r²SCAN+rVV10 was typically 35 to 45% narrower than by G₀W₀ in our tests."], "caution": "Some of these results are doubtful; see the notes after them.", "values": {"electron_mass_mₑ": 3.0, "electron_masses_by_direction_mₑ": {"at 17° from the normal to the ab plane": 1.6, "at 19° from [110]": 3.9, "at 23° from [1−10]": 8.4}, "electron_density_of_states_mass_mₑ": 8.2, "effective_density_of_conduction_states_at_300_K_per_cm3": 5.9e+20, "conduction_bottom_at": "near k = (0.42, 0.28, −0.42)", "distance_to_the_next_conduction_band_eV": 0.0, "hole_mass_mₑ": 4.7, "hole_masses_by_direction_mₑ": {"at 20° from [110]": 2.4, "at 16° from [1−1−1]": 7.6, "at 16° from [101]": 11}, "hole_density_of_states_mass_mₑ": 7.1, "effective_density_of_valence_states_at_300_K_per_cm3": 4.8e+20, "valence_top_at": "Γ", "distance_to_the_next_valence_band_eV": 0.12}, "structure": {"cell": {"a": 5.115, "b": 6.32, "c": 6.883, "alpha": 100.21, "beta": 112.59, "gamma": 89.96}, "sites": [["Se", "2i", 0.0268, 0.3776, 0.1992], ["Se", "2i", 0.3768, 0.9742, 0.7422], ["O", "2i", 0.0386, 0.8564, 0.6977], ["O", "2i", 0.1722, 0.6903, 0.0526], ["O", "2i", 0.389, 0.1579, 0.0958], ["F", "2i", 0.2035, 0.4612, 0.7086], ["F", "2i", 0.3785, 0.8107, 0.5032]], "relaxed_in": "r²SCAN+rVV10", "starting_structure": "a guess, made by putting other elements into another crystal's structure, and relaxing or resizing it with learned potentials"}, "ground_state": {"method": "r²SCAN+rVV10", "program": "dft", "energy_above_hull_meV_per_atom": 20, "magnetic_order": "none"}, "notes_on_the_results": {"on_the_method": {"known_error": "We have no test on crystals of molecules or on bands as narrow as its holes', whose masses depend strongly on the functional, and whose real carriers often hop as small polarons."}}, "run_times": {"this_property": ["r²SCAN+rVV10 single point with band energies, 5 runs (14 atoms, 48 k-points): from 10 s (bands at 320 k-points) to 18 s (bands at 146 k-points) on 16 vCPUs (Intel Xeon), summing to 73 s.", "r²SCAN+rVV10 single point with band energies (14 atoms, 48 k-points, bands at 2 k-points): 7 s on 4 vCPUs (Intel Xeon).", "BoltzTraP2, band interpolation and Boltzmann transport (14 atoms, 5 bands, 677 irreducible k-points): 16 s on 4 vCPUs (AMD EPYC).", "Together these used 21 vCPU-minutes."]}}